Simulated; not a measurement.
{"series": "O replaced by 2 X (3.0 per nm², or 1/2 for each (1×1) cell of the unreconstructed face), on bare wurtzite ZnO(10-10)", "what_changes": "the halogen X", "about": "These values are gathered from the members' own records, and the series may have further members that aren't given here. A pair of members is compared in the methods that have both. The methods disagree on it if two put it in opposite orders, each by more than any stated margin, and it's otherwise too close to tell if one is within that margin. Signs are counted likewise. A percentage is null where the mean size is within the margin. Agreement between methods doesn't show that they're right.", "quantities": [{"quantity": "the mean energy of O(surface) + 2 HX(g) → 2 X(surface) + H₂O(g), in eV", "methods_and_checks": ["r²SCAN+rVV10, on the lowest structures that a search on learned potentials and DFT's relaxations found. A mean or a change counts from the starting surface. RPBE, rev-vdW-DF2 and HSE06 are single points on the r²SCAN+rVV10 structures and lattice, and of those only rev-vdW-DF2 has dispersion. The cell keeps the untreated lattice, so a modified layer can be strained. Energies have no zero-point, thermal or spin–orbit terms, and none is a barrier. These values haven't been checked against measurements."], "members": [{"member": "F", "note": "The added atoms lie on the surface, and break none of its back bonds.", "r²SCAN+rVV10": -1.71, "RPBE": -1.38, "rev-vdW-DF2": -1.46, "HSE06": -1.56}, {"member": "Cl", "note": "Back bonds broken in the cell, besides those of the atoms that were exchanged: 2. Added atoms that lie beneath a neighbour: 0. Atoms other than H, N, O, S and halogens that lie over 1.2 Å from the starting places that they best match: 2 Zn (up to 5.4 Å; 2 lifted by over 1.5 Å, and at most 1.8). New bonds among the surface's own atoms: 4 Zn–O.", "r²SCAN+rVV10": -2.59, "RPBE": -1.94, "rev-vdW-DF2": -2.32, "HSE06": -2.37}, {"member": "Br", "note": "Back bonds broken in the cell, besides those of the atoms that were exchanged: 2. Added atoms that lie beneath a neighbour: 0. Atoms other than H, N, O, S and halogens that lie over 1.2 Å from the starting places that they best match: 2 Zn (up to 5.3 Å; 2 lifted by over 1.5 Å, and at most 1.8). New bonds among the surface's own atoms: 4 Zn–O.", "r²SCAN+rVV10": -2.85, "RPBE": -2.08, "rev-vdW-DF2": -2.56, "HSE06": -2.57}], "agreement": {"margin": 0.03, "all methods": {"on_each_member's_sign": {"agree": 3, "disagree": 0}, "on_each_pair's_order": {"agree": 3, "disagree": 0}}, "RPBE against r²SCAN+rVV10": {"on_each_member's_sign": {"agree": 3, "disagree": 0}, "on_each_pair's_order": {"agree": 3, "disagree": 0}, "mean_difference": 0.583, "mean_absolute_difference_as_percent_of_the_mean_size": 24.5, "mean_absolute_difference_in_changes_between_members_as_percent_of_their_mean_size": 38.6}, "rev-vdW-DF2 against r²SCAN+rVV10": {"on_each_member's_sign": {"agree": 3, "disagree": 0}, "on_each_pair's_order": {"agree": 3, "disagree": 0}, "mean_difference": 0.27, "mean_absolute_difference_as_percent_of_the_mean_size": 11.3, "mean_absolute_difference_in_changes_between_members_as_percent_of_their_mean_size": 3.5}, "HSE06 against r²SCAN+rVV10": {"on_each_member's_sign": {"agree": 3, "disagree": 0}, "on_each_pair's_order": {"agree": 3, "disagree": 0}, "mean_difference": 0.217, "mean_absolute_difference_as_percent_of_the_mean_size": 9.1, "mean_absolute_difference_in_changes_between_members_as_percent_of_their_mean_size": 11.4}}}, {"quantity": "the rise of the vacuum level over the slab's inside, in eV", "methods_and_checks": [{"for": ["F"], "about": "r²SCAN+rVV10, on the lowest structures that a search on learned potentials and DFT's relaxations found. A mean or a change counts from the starting surface. RPBE, rev-vdW-DF2 and HSE06 are single points on the r²SCAN+rVV10 structures and lattice, and of those only rev-vdW-DF2 has dispersion. The cell keeps the untreated lattice, so a modified layer can be strained. Energies have no zero-point, thermal or spin–orbit terms, and none is a barrier. These values haven't been checked against measurements."}, {"for": ["Cl", "Br"], "about": "r²SCAN+rVV10, on the lowest structures that a search on learned potentials and DFT's relaxations found. A mean or a change counts from the starting surface. RPBE, rev-vdW-DF2 and HSE06 are single points on the r²SCAN+rVV10 structures and lattice, and of those only rev-vdW-DF2 has dispersion. The cell keeps the untreated lattice, so a modified layer can be strained. Energies have no zero-point, thermal or spin–orbit terms, and none is a barrier. These values haven't been checked against measurements. A rebuilt layer's shift of levels depends on the structure that its search ended in, which all the methods share. In 76 such layers a second search moved it by a mean 22% (0.24 eV) in r²SCAN+rVV10, and by up to 2 eV, with a change of sign. It moved 78 plain overlayers' shifts by a mean 4%, and seven of those by 0.05 to 0.5 eV."}], "members": [{"member": "F", "r²SCAN+rVV10": 0.88, "RPBE": 0.89, "rev-vdW-DF2": 0.87, "HSE06": 0.94}, {"member": "Cl", "r²SCAN+rVV10": 0.45, "RPBE": 0.5, "rev-vdW-DF2": 0.39, "HSE06": 0.54}, {"member": "Br", "r²SCAN+rVV10": 0.39, "RPBE": 0.41, "rev-vdW-DF2": 0.29, "HSE06": 0.48}], "agreement": {"margin": 0.03, "all methods": {"on_each_member's_sign": {"agree": 3, "disagree": 0}, "on_each_pair's_order": {"agree": 3, "disagree": 0}}, "RPBE against r²SCAN+rVV10": {"on_each_member's_sign": {"agree": 3, "disagree": 0}, "on_each_pair's_order": {"agree": 3, "disagree": 0}, "mean_difference": 0.0267, "mean_absolute_difference_as_percent_of_the_mean_size": 4.7, "mean_absolute_difference_in_changes_between_members_as_percent_of_their_mean_size": 8.2}, "rev-vdW-DF2 against r²SCAN+rVV10": {"on_each_member's_sign": {"agree": 3, "disagree": 0}, "on_each_pair's_order": {"agree": 3, "disagree": 0}, "mean_difference": -0.0567, "mean_absolute_difference_as_percent_of_the_mean_size": 9.9, "mean_absolute_difference_in_changes_between_members_as_percent_of_their_mean_size": 18.4}, "HSE06 against r²SCAN+rVV10": {"on_each_member's_sign": {"agree": 3, "disagree": 0}, "on_each_pair's_order": {"agree": 3, "disagree": 0}, "mean_difference": 0.08, "mean_absolute_difference_as_percent_of_the_mean_size": 14.0, "mean_absolute_difference_in_changes_between_members_as_percent_of_their_mean_size": 6.1}}}, {"quantity": "the energy to take off ZnX₂(g), in eV", "methods_and_checks": ["r²SCAN+rVV10. Each value is one local removal from the lowest structure that a search found, with ligands from within 5 Å. What stays behind was only relaxed, so a value is an upper bound, and can jump by several eV between members with the atom that was within reach and how well its hole heals. All the methods share those structures, so their agreement doesn't make such a jump a trend in etching. None has been checked against a measurement. RPBE, rev-vdW-DF2 and HSE06 are single points on the r²SCAN+rVV10 structures and lattice, and of those only rev-vdW-DF2 has dispersion. The cell keeps the untreated lattice, so a modified layer can be strained. Energies have no zero-point, thermal or spin–orbit terms, and none is a barrier."], "members": [{"member": "F", "note": "Bonds cut: 3 Zn–F and 2 Zn–O. It had 2 of its 2 ligands already.", "r²SCAN+rVV10": 4.3, "RPBE": 2.51, "rev-vdW-DF2": 3.53, "HSE06": 3.55}, {"member": "Cl", "note": "Bonds cut: 2 Zn–O and 3 Zn–Cl. It had 2 of its 2 ligands already.", "r²SCAN+rVV10": 2.8, "RPBE": 1.22, "rev-vdW-DF2": 2.29, "HSE06": 2.01}, {"member": "Br", "note": "Bonds cut: 2 Zn–O and 2 Zn–Br. It had 2 of its 2 ligands already.", "r²SCAN+rVV10": 2.72, "RPBE": 0.92, "rev-vdW-DF2": 2.18, "HSE06": 1.82}], "agreement": {"margin": 0.03, "all methods": {"on_each_member's_sign": {"agree": 3, "disagree": 0}, "on_each_pair's_order": {"agree": 3, "disagree": 0}}, "RPBE against r²SCAN+rVV10": {"on_each_member's_sign": {"agree": 3, "disagree": 0}, "on_each_pair's_order": {"agree": 3, "disagree": 0}, "mean_difference": -1.72, "mean_absolute_difference_as_percent_of_the_mean_size": 52.6, "mean_absolute_difference_in_changes_between_members_as_percent_of_their_mean_size": 13.9}, "rev-vdW-DF2 against r²SCAN+rVV10": {"on_each_member's_sign": {"agree": 3, "disagree": 0}, "on_each_pair's_order": {"agree": 3, "disagree": 0}, "mean_difference": -0.607, "mean_absolute_difference_as_percent_of_the_mean_size": 18.5, "mean_absolute_difference_in_changes_between_members_as_percent_of_their_mean_size": 16.5}, "HSE06 against r²SCAN+rVV10": {"on_each_member's_sign": {"agree": 3, "disagree": 0}, "on_each_pair's_order": {"agree": 3, "disagree": 0}, "mean_difference": -0.813, "mean_absolute_difference_as_percent_of_the_mean_size": 24.8, "mean_absolute_difference_in_changes_between_members_as_percent_of_their_mean_size": 9.5}}}]}